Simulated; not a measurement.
{"property": "segregation of a dopant, solute or vacancy to a planar fault", "host": "GaN", "host_structure": "wurtzite", "fault": "I2 stacking fault on (0 0 0 1)", "guest": "Si on a site of Ga, at a charge of +1", "series": ["Guests on sites of Ga at the I2 stacking fault on (0 0 0 1) in wurtzite GaN"], "definition": "A segregation energy is that of the cell with the guest at a site, less that with it at the reference, 12.6 Å from the fault's middle. A negative one means that the fault binds the guest. The cell has a uniform background of opposite charge, and no free carriers. The record is for this charge alone, which needn't be the stable one. The fault is polar: in r²SCAN an electron's potential energy steps by −0.191 eV across it, as the height rises towards the cation face. So a positive guest lies 0.191 eV higher anywhere above the fault, until free carriers screen the step. Its energies are shifted to count from the crystal on the other side, with the repeated cell's own field taken out. Every method takes r²SCAN's step, so they agree more than they otherwise would.", "method": "r²SCAN, with plane waves and PAW, in a fixed periodic cell of 240 sites, in which the faults lie 26 Å apart and the guest 11.0 Å from its images. The learned potential PET-MAD, which knows no charge, relaxed 24 starts, with the guest or its neighbours pushed off each site. r²SCAN relaxed every atom, from each ideal site, shaken and without symmetry. The plane waves faded out smoothly about a cutoff of 510 eV, with Gaussian smearing of 0.01 eV, and energies are taken to zero width. The k-mesh was 2×2×1, shifted off Γ. The DFT code's search for lower electronic states ran on each final structure, and included magnetic ones. HSE06 and PBEsol repeated the main sites as single points on r²SCAN's structures, at 480 and 480 eV. The structures were scaled by 1.000 for PBEsol, which brings the pure host to that functional's own volume. There is no spin–orbit coupling, and no vibration or temperature. Neighbours are listed out to 2.37 Å, or to 1.22 times the nearest one's distance if that is more.", "known_errors": "No segregation energy has been checked against a measurement. Wider or longer cells moved ten guests' energies by 0.003 eV (3%) on average, and at most by 0.019. A search with about three times the starts, and harder shakes, changed one of 32 cases drawn at random by over 0.01 eV: an interstitial H, by 0.08. None of those guests had a lone pair.", "segregation_energy_on_the_site_nearest_the_fault's_middle_eV": {"r2SCAN": 0.092, "HSE06": 0.094, "PBEsol": 0.09}, "agreement": "The methods agree on the sign. They span 0.004, or 4% of their mean size.", "lowest_site_near_the_fault": {"height_ang": -4.87, "segregation_energy_eV": {"r2SCAN": 0.002, "HSE06": -0.005, "PBEsol": 0.006}}, "sites": [{"height_ang": 0.32, "segregation_energy_eV": {"r2SCAN": 0.092, "HSE06": 0.094, "PBEsol": 0.09}, "r2SCAN": {"without_the_guest": {"stacking": "cubic", "neighbours_ang": "3 N at 1.947, 1 N at 1.954", "bader_charge_e": 1.66}, "neighbours_ang": "4 N at 1.782", "move_off_the_site_ang": 0.0, "bader_charge_e": 3.13, "gap_on_a_mesh_that_misses_the_band_edges_eV": 2.78}}, {"height_ang": -2.28, "segregation_energy_eV": {"r2SCAN": 0.006, "HSE06": 0.001, "PBEsol": 0.007}, "r2SCAN": {"without_the_guest": {"stacking": "cubic", "neighbours_ang": "3 N at 1.946, 1 N at 1.954", "bader_charge_e": 1.66}, "neighbours_ang": "4 N at 1.783", "move_off_the_site_ang": 0.0, "bader_charge_e": 3.14, "gap_on_a_mesh_that_misses_the_band_edges_eV": 2.83}}, {"height_ang": 2.92, "segregation_energy_eV": {"r2SCAN": 0.182}, "r2SCAN": {"without_the_guest": {"stacking": "hexagonal", "neighbours_ang": "3 N at 1.947, 1 N at 1.952", "bader_charge_e": 1.66}, "neighbours_ang": "4 N at 1.783", "move_off_the_site_ang": 0.0, "bader_charge_e": 3.13, "gap_on_a_mesh_that_misses_the_band_edges_eV": 2.76}}, {"height_ang": -4.87, "segregation_energy_eV": {"r2SCAN": 0.002, "HSE06": -0.005, "PBEsol": 0.006}, "r2SCAN": {"without_the_guest": {"stacking": "hexagonal", "neighbours_ang": "3 N at 1.947, 1 N at 1.952", "bader_charge_e": 1.67}, "neighbours_ang": "4 N at 1.783", "move_off_the_site_ang": 0.0, "bader_charge_e": 3.14, "gap_on_a_mesh_that_misses_the_band_edges_eV": 2.88}}, {"height_ang": 10.69, "segregation_energy_eV": {"r2SCAN": 0.191}, "r2SCAN": {"without_the_guest": {"stacking": "hexagonal", "neighbours_ang": "3 N at 1.946, 1 N at 1.952", "bader_charge_e": 1.67}, "neighbours_ang": "4 N at 1.783", "move_off_the_site_ang": 0.0, "bader_charge_e": 3.14, "gap_on_a_mesh_that_misses_the_band_edges_eV": 2.82}}, {"height_ang": -12.64, "role": "the reference", "stands_at_eV": 0.0, "r2SCAN": {"without_the_guest": {"stacking": "hexagonal", "neighbours_ang": "3 N at 1.946, 1 N at 1.952", "bader_charge_e": 1.67}, "neighbours_ang": "4 N at 1.783", "move_off_the_site_ang": 0.0, "bader_charge_e": 3.14, "gap_on_a_mesh_that_misses_the_band_edges_eV": 2.88}}], "clean_fault_r2SCAN": {"energy_mJ_per_m2": 52.3, "expansion_along_the_normal_ang": 0.009, "volume_for_each_site_ang3": 11.38}, "perfect_crystal_r2SCAN": {"space_group": "P6_3mc (186)", "unstrained_cell_to_which_the_indices_refer": {"a_ang": 3.184, "b_ang": 3.184, "c_ang": 5.184, "alpha": 90.0, "beta": 90.0, "gamma": 120.0}, "bulk_modulus_at_fixed_shape_and_sites_GPa": 197, "unstrained_gap_eV": 2.37}, "structures_r2SCAN": {"about": "The atoms are those nearest the guest, in Å from it, with z along the fault's normal.", "cell_ang": [[9.551, -5.514, 0.0], [0.0, 11.029, 0.0], [-1.592, -0.919, 25.93]], "at_a_height_of_0.32_ang": ["Si 0.000 0.000 0.000", "N -1.457 -0.841 -0.589", "N 0.000 1.682 -0.589", "N 1.457 -0.841 -0.589", "N 0.000 0.000 1.783", "Ga 1.598 0.923 2.576", "Ga 0.000 -1.846 2.576", "Ga -1.598 0.923 2.576", "Ga 1.601 2.739 0.007", "Ga 3.173 0.017 0.007", "Ga -1.572 -2.756 0.007", "Ga 1.571 -2.756 0.007", "Ga -3.173 0.017 0.007", "Ga -1.601 2.739 0.007", "Ga 1.572 -0.907 -2.604", "Ga -1.572 -0.907 -2.604", "Ga 0.000 1.816 -2.604"], "at_the_reference": ["Si 0.000 0.000 0.000", "N -1.457 -0.841 -0.589", "N 1.457 -0.841 -0.589", "N 0.000 1.682 -0.589", "N 0.000 0.000 1.785", "Ga -1.598 -0.923 2.575", "Ga 1.598 -0.922 2.575", "Ga 0.000 1.845 2.575", "Ga -1.574 -0.909 -2.600", "Ga 1.574 -0.909 -2.600", "Ga 0.000 1.818 -2.600", "Ga 1.603 2.739 0.009", "Ga 3.174 0.019 0.009", "Ga -1.570 -2.758 0.009", "Ga 1.570 -2.758 0.009", "Ga -3.174 0.019 0.009", "Ga -1.603 2.739 0.009", "N 0.000 0.000 -3.248"]}, "run_times": ["r²SCAN relaxation of the perfect crystal, in the DFT code (4 atoms): 12 s on 8 vCPUs (AMD EPYC).", "r²SCAN relaxation of a fault, with single points of it and of the perfect crystal, in the DFT code, 2 runs (20 to 40 atoms): 42 to 134 s each on 16 vCPUs (AMD EPYC).", "a search of a guest's sites and forms on the learned potential PET-MAD (240 atoms): 140 s on 16 vCPUs (AMD EPYC).", "r²SCAN runs of the wide cell without a guest, in the DFT code, 2 runs (240 atoms): 48 to 125 s each on 16 vCPUs (AMD EPYC, Intel Xeon).", "r²SCAN relaxation and single point of a guest at one site, in the DFT code, 6 runs (240 atoms): 497 to 1,430 s each on 16 vCPUs (AMD EPYC, Intel Xeon).", "HSE06 single points on r²SCAN's structures, in the DFT code (240 atoms): 3,647 s on 32 vCPUs (Intel Xeon).", "PBEsol search for the perfect crystal's volume, in the DFT code (4 atoms): 4 s on 8 vCPUs (AMD EPYC).", "PBEsol single points on r²SCAN's structures, in the DFT code, 4 runs (240 atoms): 277 to 377 s each on 16 vCPUs (AMD EPYC 9755, Intel Xeon 6975P-C, Intel Xeon Platinum 8488C)."]}